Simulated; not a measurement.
{"material": "Fm-3m LaN(100) on I-42d CuGaS₂(101)", "family": "junctions of semiconductors and insulators", "design": {"substrate": "CuGaS2", "film": "LaN", "fit": 1}, "method": "One abrupt interface between two stoichiometric slabs in vacuum, at 0 K, with the film strained to the substrate. Indices are on the axes of each space group's standard setting. Each crystal was relaxed beforehand in r²SCAN+rVV10 in VASP. The learned potential PET-MAD ranked its faces and endings, and with D3 chose the arrangement, and but for magnetic metals and some other magnets set the film's thinning and inner displacements and each slab's far face, which DFT holds as they are. r²SCAN+rVV10 in our DFT code (PAW, 480 eV, dipole correction) relaxed up to 6 Å on each side of the interface, and the same atoms of each slab alone, for up to three pairs of endings. The values are those of the pair with the highest work of separation less the cost of its two cuts, which is the potential's less what the bare slabs gain in DFT. Band edges are those of the unstrained bulk crystals in HSE06, plus any spin–orbit shift from r²SCAN in VASP, lined up by the atoms' potentials in each slab's middle, and followed to the interface along any field there.", "check_against_measurements": {"summary": "The valence offsets were compared with published measurements on 103 pairs, whatever face was measured, and the conduction offsets on 40, many of them derived from measured gaps. They were 0.91 and 0.93 eV off (root mean square). Half of the valence offsets were within 0.38 eV, but 19 missed by over 1 eV, and the worst by 3.9 eV. Sorted afterwards, those with a face that is said to be made neutral by a partly filled plane, or with a warning of a field, did no better than predicting no change, and those with a gap of over 6 eV were about 1.2 eV off. The work and the dipole are unchecked. About a fifth of the library was added after this comparison: most of its magnets, ordered alloys and semimetals, every crystal of over 24 atoms, and those with Pr, Nd or a noble gas.", "properties": {"valence offset": {"bar": "missed, with a mean error in a change of 0.92 eV, against a bar of 0.35 and 1.76 for predicting no change", "least_change_taken_as_resolved": "0.95 eV"}, "conduction offset": {"bar": "missed, with a mean error in a change of 0.70 eV, against a bar of 0.35 and 1.42 for predicting no change", "least_change_taken_as_resolved": "0.95 eV"}}}, "known_limit": "Our DFT code often warns that a k-mesh, which is shifted off Γ, lacks the crystal's symmetry. For 107 bulk crystals with that warning, the HSE06 gaps were within 0.1 eV of VASP's. Its effect on the slabs is untested.", "warnings": ["Nothing tests how far the two crystals would react in time, or whether this interface could be grown. Other faces, endings or oxygen contents can give very different values."], "caution": "Some of these results are doubtful; see the notes after them.", "substrate": {"formula": "CuGaS2", "space_group": "I-42d", "lattice_lengths_A": [5.306, 5.306, 10.462], "face": "(101)", "cells_in_the_ending": 1, "outer_planes_before_relaxing": "Cu, S at 0.6 Å, Cu at 1.2 Å, S at 1.8 Å", "on_the_relaxed_bare_face": "each element's outermost atom lies at a depth of 0.0 Å for S, 0.5 Å for Cu and 2.0 Å for Ga", "hse06_gap_eV": 2.18, "r2scan_rvv10_gap_without_spin_orbit_coupling_eV": 1.28, "spin_orbit_coupling_included": true, "bare_ionisation_energy_eV": 5.91, "bare_electron_affinity_eV": 3.73}, "film": {"formula": "LaN", "space_group": "Fm-3m", "lattice_lengths_A": [5.29, 5.29, 5.29], "face": "(100)", "cells_in_the_ending": 1, "outer_planes_before_relaxing": "LaN, LaN at 2.6 Å", "on_the_relaxed_bare_face": "each element's outermost atom lies at a depth of 0.0 Å for La and 0.2 Å for N", "note": "The lattice lengths are the unstrained crystal's, and the bare levels the strained film's.", "hse06_gap_eV": 0.64, "r2scan_rvv10_gap_without_spin_orbit_coupling_eV": 0.13, "spin_orbit_coupling_included": true, "bare_ionisation_energy_eV": 3.06, "bare_electron_affinity_eV": 2.42}, "fit": "7 cells of LaN(100) on 3 of CuGaS₂(101), with [001] along [010], in 93.4 Å² and 246 atoms; the film is strained by +0.3% and −5.0% in the plane and +2.0% along its normal", "values": {"valence_offset_eV": 1.15, "conduction_offset_eV": -0.39, "work_of_separation_J_per_m2": 1.03, "shortest_distance_across_A": 1.9, "interface_dipole_eV": -1.7, "alignment": "straddling (type I), with the lower conduction edge in LaN and the higher valence edge in LaN"}, "standard_errors": {}, "definitions": {"valence_offset_eV": "The film's valence edge less the substrate's.", "conduction_offset_eV": "The film's conduction edge less the substrate's.", "work_of_separation_J_per_m2": "The energy to part the interface into two relaxed slabs, with the film still strained.", "shortest_distance_across_A": "The shortest distance between an atom of the substrate and one of the film.", "interface_dipole_eV": "How far joining raises the film's levels against the substrate's, from where a common vacuum level puts them."}, "search": ["the learned potential PET-MAD, with D3's dispersion, relaxed 32 placings of 2 pairs of endings, and has a work of separation of 1.19 J/m² for this one", "CuGaS₂ ends, before relaxing and in one cell of its face, in Cu, S at 0.6 Å, Cu at 1.2 Å, S at 1.8 Å", "LaN ends, before relaxing and in one cell of its face, in LaN, LaN at 2.6 Å"], "other_endings": ["in the same DFT with CuGaS₂ ending in S, Ga at 0.6 Å, S at 1.2 Å, Ga at 1.8 Å, which ranks 0.19 J/m² behind: valence offset +0.26 eV, conduction offset −1.28 eV, dipole −2.78 eV and work of separation 0.84 J/m², with a bare ionisation energy of 6.10 eV for CuGaS₂ and N–Ga nearest across (its joined cell's furthest atom, of Ga, moved 1.03 Å; less sure, for next to no gap in the joined cell)"], "bonding": "shortest distance across 1.90 Å (N–Cu, the film's atom first); contacts within 1.17 times their covalent radii and 0.7 Å of both atoms' shortest: N–Cu 3.2 per nm² at 1.90–1.92 Å, La–S 5.4 per nm² at 2.97–3.36 Å, La–Cu 1.1 per nm² at 3.75 Å", "structure": {"cell_A": [[5.306, 0.0, 0.0], [-2.653, 17.596, 0.0], [0.0, 0.0, 60.48]], "symbols": "S Ga S Ga S Cu S Cu S Ga S Ga S Cu S Cu S Ga S Ga S Cu S Cu S Ga S Ga S Cu S Cu S Ga S Ga S Cu S Cu S Ga S Ga S Cu S Cu S Ga S Ga S Cu S Cu S Ga S Ga S Cu S Cu S Ga S Ga S Cu S Cu S Ga S Ga S Cu S Cu S Ga S Ga S Cu S Cu S Ga S Ga S Cu S Cu S Ga S Ga S Cu S Cu S Ga S Ga S Cu S Cu S Ga S Ga S Cu S Cu La N La N La N La N La N La N La N La N La N La N La N La N La N La N La N La N La N La N La N La N La N La N La N La N La N La N La N La N La N La N La N La N La N La N La N La N La N La N La N La N La N La N La N La N La N La N La N La N La N La N La N La N La N La N La N La N La N La N La N La N La N La N La N", "substrate_atoms": 120, "positions_from_the_learned_potential_A": [[-1.33, 16.76, 7.14], [2.27, 12.5, 8.27], [1.27, 14.47, 8.13], [2.64, 16.12, 8.82], [-1.25, 12.1, 9.55], [0.1, 13.91, 10.01], [-1.34, 15.6, 10.65], [-0.03, 17.38, 11.23], [1.33, 13.3, 11.85], [2.65, 15.06, 12.44], [1.32, 16.83, 13.03], [0.0, 12.73, 13.62], [-1.33, 14.5, 14.21], [-0.0, 16.26, 14.8], [1.33, 12.16, 15.39], [2.65, 13.93, 15.98], [1.33, 15.69, 16.57], [2.65, 17.46, 17.17], [-1.33, 13.36, 17.76], [-0.0, 15.13, 18.35], [-1.33, 16.9, 18.94], [2.65, 12.8, 19.53], [1.33, 14.56, 20.13], [2.65, 16.33, 20.72], [-1.33, 12.23, 21.31], [0.0, 14.0, 21.9], [-1.33, 15.76, 22.49], [0.0, 17.53, 23.08], [1.33, 13.43, 23.68], [2.65, 15.2, 24.27], [1.36, 16.98, 24.85], [0.05, 12.84, 25.5], [-1.3, 14.63, 26.0], [0.03, 16.39, 26.61], [1.36, 12.29, 27.31], [2.76, 14.08, 27.83], [1.41, 15.86, 28.4], [-0.36, 11.83, 28.68], [-1.25, 13.64, 29.6], [0.29, 15.39, 30.24], [3.98, 5.03, 7.14], [2.27, 0.77, 8.27], [1.27, 2.74, 8.13], [2.64, 4.39, 8.82], [4.05, 0.37, 9.55], [0.1, 2.17, 10.01], [3.97, 3.87, 10.65], [-0.03, 5.65, 11.23], [1.33, 1.57, 11.85], [2.65, 3.33, 12.44], [1.32, 5.1, 13.03], [-0.0, 1.0, 13.62], [3.98, 2.77, 14.21], [0.0, 4.53, 14.8], [1.33, 0.43, 15.39], [2.65, 2.2, 15.98], [1.33, 3.96, 16.57], [2.65, 5.73, 17.17], [3.98, 1.63, 17.76], [0.0, 3.4, 18.35], [3.98, 5.17, 18.94], [2.65, 1.07, 19.53], [1.33, 2.83, 20.13], [2.65, 4.6, 20.72], [3.98, 0.5, 21.31], [0.0, 2.27, 21.9], [3.98, 4.03, 22.49], [0.0, 5.8, 23.08], [1.33, 1.7, 23.68], [2.65, 3.47, 24.27], [1.33, 5.21, 24.85], [0.02, 1.14, 25.5], [3.97, 2.91, 26.03], [0.04, 4.61, 26.63], [1.43, 0.6, 27.22], [2.75, 2.37, 27.9], [1.26, 4.08, 28.51], [5.09, 0.21, 28.63], [4.04, 1.85, 29.6], [0.53, 5.52, 30.27], [1.33, 10.9, 7.14], [-0.38, 6.64, 8.27], [3.92, 8.6, 8.13], [-0.01, 10.26, 8.82], [1.4, 6.24, 9.55], [2.75, 8.04, 10.01], [1.31, 9.74, 10.65], [2.62, 11.51, 11.23], [3.98, 7.43, 11.85], [-0.0, 9.2, 12.44], [-1.33, 10.96, 13.03], [2.65, 6.86, 13.62], [1.33, 8.63, 14.21], [2.65, 10.4, 14.8], [3.98, 6.3, 15.39], [-0.0, 8.06, 15.98], [-1.33, 9.83, 16.57], [-0.0, 11.6, 17.17], [1.32, 7.5, 17.76], [2.65, 9.26, 18.35], [1.33, 11.03, 18.94], [0.0, 6.93, 19.53], [3.98, 8.7, 20.13], [0.0, 10.46, 20.72], [1.33, 6.36, 21.31], [2.65, 8.13, 21.9], [1.32, 9.9, 22.49], [2.65, 11.66, 23.08], [3.98, 7.57, 23.68], [0.0, 9.33, 24.27], [-1.32, 11.1, 24.9], [2.61, 6.99, 25.41], [1.35, 8.8, 25.97], [2.66, 10.54, 26.68], [4.03, 6.43, 27.09], [-0.02, 8.24, 27.66], [-1.4, 9.84, 28.56], [2.47, 5.96, 28.54], [1.18, 7.57, 29.4], [3.1, 8.35, 30.25], [0.33, 3.0, 53.34], [2.98, 2.99, 53.22], [2.99, 3.0, 50.75], [0.32, 3.0, 50.84], [0.33, 3.0, 48.12], [2.98, 3.0, 48.12], [2.98, 3.0, 45.42], [0.33, 3.0, 45.42], [0.33, 3.0, 42.73], [2.98, 3.0, 42.73], [2.98, 3.0, 40.03], [0.33, 3.0, 40.03], [0.33, 3.0, 37.33], [2.98, 3.0, 37.33], [2.98, 2.97, 34.72], [0.29, 3.01, 34.72], [0.38, 2.89, 31.97], [2.74, 3.03, 32.34], [0.33, 8.02, 53.34], [2.98, 8.02, 53.22], [2.99, 8.02, 50.75], [0.32, 8.02, 50.84], [0.33, 8.02, 48.12], [2.98, 8.02, 48.12], [2.98, 8.02, 45.42], [0.33, 8.02, 45.42], [0.33, 8.02, 42.73], [2.98, 8.02, 42.73], [2.98, 8.02, 40.03], [0.33, 8.02, 40.03], [0.33, 8.02, 37.33], [2.98, 8.02, 37.33], [3.0, 8.03, 34.67], [0.36, 8.02, 34.67], [0.34, 8.12, 32.12], [3.12, 8.09, 32.15], [2.98, 5.51, 53.34], [0.33, 5.51, 53.22], [0.33, 5.51, 50.75], [2.97, 5.51, 50.84], [2.98, 5.51, 48.12], [0.33, 5.51, 48.12], [0.33, 5.51, 45.42], [2.98, 5.51, 45.42], [2.98, 5.51, 42.73], [0.33, 5.51, 42.73], [0.33, 5.51, 40.03], [2.98, 5.51, 40.03], [2.98, 5.51, 37.33], [0.33, 5.51, 37.33], [0.34, 5.47, 34.65], [3.01, 5.53, 34.57], [3.03, 5.42, 32.09], [0.28, 5.44, 32.14], [0.33, 13.05, 53.34], [2.98, 13.05, 53.22], [2.99, 13.05, 50.75], [0.32, 13.05, 50.84], [0.33, 13.05, 48.12], [2.98, 13.05, 48.12], [2.98, 13.05, 45.42], [0.33, 13.05, 45.42], [0.33, 13.05, 42.73], [2.98, 13.05, 42.73], [2.98, 13.05, 40.03], [0.33, 13.05, 40.03], [0.33, 13.05, 37.33], [2.98, 13.05, 37.33], [2.98, 13.08, 34.77], [0.28, 13.07, 34.74], [0.36, 12.99, 32.14], [2.69, 13.06, 32.42], [2.98, 10.54, 53.34], [0.33, 10.53, 53.22], [0.33, 10.54, 50.75], [2.97, 10.54, 50.84], [2.98, 10.54, 48.12], [0.33, 10.54, 48.12], [0.33, 10.54, 45.42], [2.98, 10.54, 45.42], [2.98, 10.54, 42.73], [0.33, 10.54, 42.73], [0.33, 10.54, 40.03], [2.98, 10.54, 40.03], [2.98, 10.54, 37.33], [0.33, 10.54, 37.33], [0.34, 10.55, 34.74], [3.01, 10.53, 34.66], [3.03, 10.68, 32.11], [0.29, 10.55, 32.29], [2.98, 0.48, 53.34], [0.33, 0.48, 53.22], [0.33, 0.48, 50.75], [2.97, 0.48, 50.84], [2.98, 0.48, 48.12], [0.33, 0.48, 48.12], [0.33, 0.48, 45.42], [2.98, 0.48, 45.42], [2.98, 0.48, 42.73], [0.33, 0.48, 42.73], [0.33, 0.48, 40.03], [2.98, 0.48, 40.03], [2.98, 0.48, 37.33], [0.33, 0.48, 37.33], [0.33, 0.48, 34.69], [3.0, 0.47, 34.68], [3.0, 0.52, 32.01], [0.27, 0.41, 32.28], [-2.33, 15.56, 53.34], [0.33, 15.56, 53.22], [0.33, 15.56, 50.75], [-2.33, 15.57, 50.84], [-2.33, 15.56, 48.12], [0.33, 15.56, 48.12], [0.33, 15.56, 45.42], [-2.33, 15.56, 45.42], [-2.33, 15.56, 42.73], [0.33, 15.56, 42.73], [0.33, 15.56, 40.03], [-2.33, 15.56, 40.03], [-2.33, 15.56, 37.33], [0.33, 15.56, 37.33], [0.32, 15.58, 34.66], [-2.31, 15.57, 34.64], [-2.34, 15.53, 32.04], [0.26, 15.6, 32.12]], "relaxed_positions_A": [[-1.33, 16.76, 7.14], [2.27, 12.5, 8.27], [1.27, 14.47, 8.13], [2.64, 16.12, 8.82], [-1.25, 12.1, 9.55], [0.1, 13.91, 10.01], [-1.34, 15.6, 10.65], [-0.03, 17.38, 11.23], [1.33, 13.3, 11.85], [2.65, 15.06, 12.44], [1.32, 16.83, 13.03], [0.0, 12.73, 13.62], [-1.33, 14.5, 14.21], [0.0, 16.26, 14.8], [1.33, 12.16, 15.39], [2.65, 13.93, 15.98], [1.33, 15.69, 16.57], [2.65, 17.46, 17.17], [-1.33, 13.36, 17.76], [0.0, 15.13, 18.35], [-1.33, 16.9, 18.94], [2.65, 12.8, 19.53], [1.33, 14.56, 20.13], [2.65, 16.33, 20.72], [-1.33, 12.23, 21.31], [0.0, 14.0, 21.9], [-1.33, 15.76, 22.49], [0.0, 17.53, 23.08], [1.33, 13.43, 23.68], [2.65, 15.2, 24.27], [1.35, 16.96, 24.84], [0.04, 12.85, 25.49], [-1.31, 14.62, 26.0], [0.03, 16.37, 26.61], [1.37, 12.29, 27.28], [2.77, 14.05, 27.86], [1.38, 15.82, 28.4], [-0.33, 11.8, 28.67], [-1.24, 13.61, 29.6], [0.29, 15.4, 30.28], [3.98, 5.03, 7.14], [2.27, 0.77, 8.27], [1.27, 2.74, 8.13], [2.64, 4.39, 8.82], [4.05, 0.37, 9.55], [0.1, 2.17, 10.01], [3.97, 3.87, 10.65], [-0.03, 5.65, 11.23], [1.33, 1.57, 11.85], [2.65, 3.33, 12.44], [1.32, 5.1, 13.03], [0.0, 1.0, 13.62], [3.98, 2.77, 14.21], [0.0, 4.53, 14.8], [1.33, 0.43, 15.39], [2.65, 2.2, 15.98], [1.33, 3.96, 16.57], [2.65, 5.73, 17.17], [3.98, 1.63, 17.76], [0.0, 3.4, 18.35], [3.98, 5.17, 18.94], [2.65, 1.07, 19.53], [1.33, 2.83, 20.13], [2.65, 4.6, 20.72], [3.98, 0.5, 21.31], [0.0, 2.27, 21.9], [3.98, 4.03, 22.49], [0.0, 5.8, 23.08], [1.33, 1.7, 23.68], [2.65, 3.47, 24.27], [1.33, 5.21, 24.84], [0.01, 1.13, 25.47], [3.96, 2.9, 26.01], [0.03, 4.59, 26.62], [1.43, 0.58, 27.18], [2.75, 2.34, 27.89], [1.25, 4.04, 28.5], [5.07, 0.17, 28.54], [4.03, 1.81, 29.57], [0.54, 5.57, 30.3], [1.33, 10.9, 7.14], [-0.38, 6.64, 8.27], [3.92, 8.6, 8.13], [-0.01, 10.26, 8.82], [1.4, 6.24, 9.55], [2.75, 8.04, 10.01], [1.31, 9.74, 10.65], [2.62, 11.51, 11.23], [3.98, 7.43, 11.85], [0.0, 9.2, 12.44], [-1.33, 10.96, 13.03], [2.65, 6.86, 13.62], [1.33, 8.63, 14.21], [2.65, 10.4, 14.8], [3.98, 6.3, 15.39], [0.0, 8.06, 15.98], [-1.33, 9.83, 16.57], [0.0, 11.6, 17.17], [1.32, 7.5, 17.76], [2.65, 9.26, 18.35], [1.33, 11.03, 18.94], [0.0, 6.93, 19.53], [3.98, 8.7, 20.13], [0.0, 10.46, 20.72], [1.33, 6.36, 21.31], [2.65, 8.13, 21.9], [1.32, 9.9, 22.49], [2.65, 11.66, 23.08], [3.98, 7.57, 23.68], [0.0, 9.33, 24.27], [-1.32, 11.1, 24.89], [2.62, 6.98, 25.41], [1.35, 8.79, 25.96], [2.66, 10.52, 26.68], [4.03, 6.41, 27.09], [-0.03, 8.23, 27.66], [-1.41, 9.84, 28.55], [2.42, 5.93, 28.47], [1.18, 7.55, 29.38], [3.06, 8.38, 30.28], [0.33, 3.01, 53.54], [2.99, 3.0, 53.42], [2.99, 3.01, 50.95], [0.32, 3.01, 51.04], [0.33, 3.01, 48.32], [2.98, 3.01, 48.32], [2.98, 3.01, 45.63], [0.33, 3.01, 45.63], [0.33, 3.01, 42.93], [2.98, 3.01, 42.93], [2.98, 3.01, 40.23], [0.33, 3.01, 40.23], [0.33, 3.01, 37.53], [2.98, 3.01, 37.53], [3.0, 2.98, 34.82], [0.25, 3.04, 34.92], [0.41, 2.87, 31.94], [2.7, 3.0, 32.43], [0.33, 8.04, 53.54], [2.99, 8.03, 53.42], [2.99, 8.04, 50.95], [0.32, 8.04, 51.04], [0.33, 8.03, 48.32], [2.98, 8.03, 48.32], [2.98, 8.03, 45.63], [0.33, 8.03, 45.63], [0.33, 8.03, 42.93], [2.98, 8.03, 42.93], [2.98, 8.03, 40.23], [0.33, 8.03, 40.23], [0.33, 8.03, 37.53], [2.98, 8.03, 37.53], [3.01, 8.04, 34.75], [0.34, 8.01, 34.71], [0.35, 8.15, 32.16], [3.08, 8.11, 32.18], [2.98, 5.52, 53.54], [0.34, 5.52, 53.42], [0.34, 5.52, 50.95], [2.98, 5.52, 51.04], [2.98, 5.52, 48.32], [0.33, 5.52, 48.32], [0.33, 5.52, 45.63], [2.98, 5.52, 45.63], [2.98, 5.52, 42.93], [0.33, 5.52, 42.93], [0.33, 5.52, 40.23], [2.98, 5.52, 40.23], [2.98, 5.52, 37.53], [0.33, 5.52, 37.53], [0.35, 5.47, 34.7], [3.05, 5.55, 34.5], [3.04, 5.41, 32.13], [0.27, 5.41, 32.17], [0.33, 13.06, 53.54], [2.99, 13.06, 53.42], [2.99, 13.06, 50.95], [0.32, 13.06, 51.04], [0.33, 13.06, 48.32], [2.98, 13.06, 48.32], [2.98, 13.06, 45.63], [0.33, 13.06, 45.63], [0.33, 13.06, 42.93], [2.98, 13.06, 42.93], [2.98, 13.06, 40.23], [0.33, 13.06, 40.23], [0.33, 13.06, 37.53], [2.98, 13.06, 37.53], [2.98, 13.1, 34.88], [0.23, 13.07, 34.81], [0.37, 13.0, 32.21], [2.65, 13.09, 32.53], [2.98, 10.55, 53.54], [0.34, 10.55, 53.42], [0.34, 10.55, 50.95], [2.98, 10.55, 51.04], [2.98, 10.55, 48.32], [0.33, 10.55, 48.32], [0.33, 10.55, 45.63], [2.98, 10.55, 45.63], [2.98, 10.55, 42.93], [0.33, 10.55, 42.93], [0.33, 10.55, 40.23], [2.98, 10.55, 40.23], [2.98, 10.55, 37.53], [0.33, 10.55, 37.53], [0.35, 10.56, 34.85], [3.05, 10.52, 34.67], [3.06, 10.71, 32.21], [0.28, 10.56, 32.42], [2.98, 0.49, 53.54], [0.34, 0.49, 53.42], [0.34, 0.49, 50.95], [2.98, 0.5, 51.04], [2.98, 0.49, 48.32], [0.33, 0.49, 48.32], [0.33, 0.49, 45.63], [2.98, 0.49, 45.63], [2.98, 0.49, 42.93], [0.33, 0.49, 42.93], [0.33, 0.49, 40.23], [2.98, 0.49, 40.23], [2.98, 0.49, 37.53], [0.33, 0.49, 37.53], [0.35, 0.5, 34.79], [3.0, 0.47, 34.77], [3.06, 0.54, 32.1], [0.23, 0.45, 32.39], [-2.32, 15.58, 53.54], [0.34, 15.57, 53.42], [0.34, 15.58, 50.95], [-2.33, 15.58, 51.04], [-2.32, 15.58, 48.32], [0.33, 15.58, 48.32], [0.33, 15.58, 45.63], [-2.32, 15.58, 45.63], [-2.32, 15.58, 42.93], [0.33, 15.58, 42.93], [0.33, 15.58, 40.23], [-2.32, 15.58, 40.23], [-2.32, 15.58, 37.53], [0.33, 15.58, 37.53], [0.33, 15.6, 34.76], [-2.27, 15.59, 34.68], [-2.32, 15.54, 32.13], [0.25, 15.61, 32.19]], "largest_force_eV_per_A": 0.072}, "notes_on_the_results": {"warnings": ["The joined cell has rearranged, moving an atom of Cu in CuGaS₂ by 2.1 Å, and another search could end elsewhere."]}, "run_times": ["structure search with the learned potential PET-MAD and D3 (246 atoms): 503 s on 16 vCPUs (AMD EPYC).", "r²SCAN+rVV10 potentials and edges of a bulk crystal in our DFT code, 2 runs (2 to 8 atoms): 3 to 7 s each on 16 vCPUs (AMD EPYC).", "HSE06 band edges of a bulk crystal in our DFT code, 2 runs (2 to 8 atoms): 4 to 11 s each on 16 vCPUs (AMD EPYC).", "r²SCAN+rVV10 relaxation of a slab in our DFT code, 2 runs (246 atoms): 1,687 to 1,844 s each on 60 vCPUs (Intel Xeon).", "r²SCAN+rVV10 single point of a slab in our DFT code, 2 runs (246 atoms): 420 to 647 s each on 60 vCPUs (Intel Xeon).", "r²SCAN+rVV10 relaxation of a slab in our DFT code, 3 runs (120 to 126 atoms): 211 to 330 s each on 16 vCPUs (AMD EPYC).", "r²SCAN+rVV10 single point of a slab in our DFT code, 3 runs (120 to 126 atoms): 107 to 162 s each on 16 vCPUs (AMD EPYC)."]}